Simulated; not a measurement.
{"material": "Fm-3m ScSe(100) on R-3m CdCN₂(01-12)", "family": "metals on semiconductors and insulators", "design": {"substrate": "CdCN2", "film": "ScSe", "fit": 1}, "method": "One abrupt interface between two stoichiometric slabs in vacuum, at 0 K, with the film strained to the substrate. Indices are on the axes of each space group's standard setting. Each crystal was relaxed beforehand in r²SCAN+rVV10 in VASP. The learned potential PET-MAD ranked its faces and endings, and with D3 chose the arrangement, and but for magnetic metals and some other magnets set the film's thinning and inner displacements and each slab's far face, which DFT holds as they are. r²SCAN+rVV10 in our DFT code (PAW, 480 eV, dipole correction) relaxed up to 6 Å on each side of the interface, and the same atoms of each slab alone, for up to three pairs of endings. The values are those of the pair with the highest work of separation less the cost of its two cuts, which is the potential's less what the bare slabs gain in DFT. Band edges are those of the unstrained bulk crystals in HSE06, plus any spin–orbit shift from r²SCAN in VASP, lined up by the atoms' potentials in each slab's middle, and followed to the interface along any field there.", "check_against_measurements": {"summary": "The barriers were compared with published measurements on 249 pairs, whatever face was measured and with a pair's two barriers related by its measured gap, and were 0.45 eV off for electrons and 0.53 for holes (root mean square), with the largest misses on wide gaps. Their differences between two substrates under one metal beat predicting none, though for electrons only narrowly without the gaps of over 5 eV, but those between two metals on one substrate didn't: they were 0.44 eV off against 0.38, though 70% of those measured at 0.2 eV or more had the right sign. The works were compared with those of 62 pairs, mostly from liquid drops on ceramics or glass and then raised by 28% (the median by which the solid metals' calculated surface energies exceed their liquids' measured surface tensions), and were 0.76 J/m² too high on average, most of all on nitrides, SiC and diamond, and their differences were worse than predicting none (1.04 against 0.54 J/m²). The dipole is unchecked. Where two metals' barriers were calculated to differ by 0.65 eV or more, the measured difference was typically a third of that, so a ranking of metals is the calculation's, and may not hold in real contacts. The 25 electron barriers that were calculated at 0.6 eV or less, with 1.5 eV or more for holes, were 0.5 eV too low on average. About a fifth of the library was added after this comparison: most of its magnets, ordered alloys and semimetals, every crystal of over 24 atoms, and those with Pr, Nd or a noble gas. Eleven electron barriers with those metals, seven of them Cr's, were then 0.77 eV off, or 0.43 without Cr on BN, which was 2.2 eV too low. Three more were stopped unfinished.", "properties": {"electron barrier": {"bar": "missed, with an error in a change of substrate of 0.63 eV, against a bar of 0.40 and 1.31 for predicting no change", "least_change_taken_as_resolved": "0.65 eV"}, "hole barrier": {"bar": "missed, with an error in a change of substrate of 0.80 eV, against a bar of 0.40 and 1.71 for predicting no change", "least_change_taken_as_resolved": "0.8 eV"}}, "failed": {"a barrier's change between two metals on one substrate": "an error of 0.44 eV, against a bar of 0.40 and 0.38 for predicting no change", "work of separation": "an error in a change of 1.04 J/m², against a bar of 0.45 and 0.54 for predicting no change"}}, "known_limit": "Against measurements of liquid metals on crystals with a gap, this method's works of separation did worse than predicting no change. They are those of ideal, clean faces, and can be many times the measured ones, above all on diamond, SiC and nitrides. Our DFT code often warns that a k-mesh, which is shifted off Γ, lacks the crystal's symmetry. For 107 bulk crystals with that warning, the HSE06 gaps were within 0.1 eV of VASP's. Its effect on the slabs is untested.", "warnings": ["Nothing tests how far the two crystals would react in time, or whether this interface could be grown. Other faces, endings or oxygen contents can give very different values."], "caution": "Some of these results are doubtful; see the notes after them.", "substrate": {"formula": "CdCN2", "space_group": "R-3m", "lattice_lengths_A": [3.533, 3.533, 14.586], "face": "(01-12)", "cells_in_the_ending": 1, "outer_planes_before_relaxing": "N, CdC at 0.5 Å, N at 1.0 Å, N at 2.8 Å", "on_the_relaxed_bare_face": "each element's outermost atom lies at a depth of 0.0 Å for N, 0.3 Å for C and 0.4 Å for Cd", "hse06_gap_eV": 3.6, "r2scan_rvv10_gap_without_spin_orbit_coupling_eV": 2.73, "spin_orbit_coupling_included": true, "bare_ionisation_energy_eV": 5.71, "bare_electron_affinity_eV": 2.11}, "film": {"formula": "ScSe", "space_group": "Fm-3m", "lattice_lengths_A": [5.454, 5.454, 5.454], "face": "(100)", "cells_in_the_ending": 1, "outer_planes_before_relaxing": "ScSe, ScSe at 2.7 Å", "on_the_relaxed_bare_face": "each element's outermost atom lies at a depth of 0.0 Å for Se and 0.7 Å for Sc", "note": "The lattice lengths are the unstrained crystal's, and the bare levels the strained film's.", "bare_work_function_eV": 3.52}, "fit": "4 cells of ScSe(100) on 3 of CdCN₂(01-12), with [001] along [01-1-1], in 55.9 Å² and 124 atoms; the film is strained by −2.8% and −3.3% in the plane and +0.9% along its normal", "values": {"electron_barrier_eV": 1.06, "hole_barrier_eV": 2.54, "work_of_separation_J_per_m2": 0.96, "shortest_distance_across_A": 2.15, "interface_dipole_eV": 0.35}, "standard_errors": {}, "definitions": {"electron_barrier_eV": "The substrate's conduction edge less the Fermi level.", "hole_barrier_eV": "The Fermi level less the substrate's valence edge.", "work_of_separation_J_per_m2": "The energy to part the interface into two relaxed slabs, with the film still strained.", "shortest_distance_across_A": "The shortest distance between an atom of the substrate and one of the film.", "interface_dipole_eV": "How far joining raises the film's levels against the substrate's, from where a common vacuum level puts them."}, "search": ["the learned potential PET-MAD, with D3's dispersion, relaxed 32 placings, and has a work of separation of 1.10 J/m² for this one", "CdCN₂ ends, before relaxing and in one cell of its face, in N, CdC at 0.5 Å, N at 1.0 Å, N at 2.8 Å", "ScSe ends, before relaxing and in one cell of its face, in ScSe, ScSe at 2.7 Å"], "other_endings": [], "bonding": "shortest distance across 2.15 Å (Sc–N, the film's atom first); contacts within 1.17 times their covalent radii and 0.7 Å of both atoms' shortest: Sc–N 5.4 per nm² at 2.15–2.28 Å, Sc–Cd 1.8 per nm² at 2.95 Å", "structure": {"cell_A": [[0.0, 5.273, 0.0], [-10.599, 0.0, 0.0], [0.0, 0.0, 44.8]], "symbols": "N Cd C N N Cd C N N Cd C N N Cd C N N Cd C N N Cd C N N Cd C N N Cd C N N Cd C N N Cd C N N Cd C N N Cd C N N Cd C N N Cd C N N Cd C N N Cd C N N Cd C N N Cd C N N Cd C N N Cd C N N Cd C N Sc Se Sc Se Sc Se Sc Se Sc Se Sc Se Sc Se Sc Se Sc Se Sc Se Sc Se Sc Se Sc Se Sc Se Sc Se Sc Se Sc Se Sc Se Sc Se Sc Se", "substrate_atoms": 84, "positions_from_the_learned_potential_A": [[-5.3, 1.88, 6.63], [-7.06, 3.27, 7.03], [-5.3, 0.7, 6.94], [-5.3, 4.78, 7.28], [-3.53, 3.13, 9.38], [-5.3, 4.62, 9.72], [-7.07, 1.98, 9.79], [-7.06, 0.82, 10.2], [-5.3, 4.31, 12.08], [-7.07, 0.54, 12.56], [-5.3, 3.17, 12.56], [-5.3, 2.04, 13.03], [-3.53, 0.22, 14.9], [-5.3, 1.72, 15.38], [-7.07, 4.36, 15.38], [-7.07, 3.22, 15.85], [-5.3, 1.4, 17.72], [-7.07, 2.91, 18.2], [-5.3, 0.27, 18.2], [-5.3, 4.41, 18.68], [-3.53, 2.58, 20.7], [-5.27, 4.14, 21.01], [-7.12, 1.48, 20.99], [-7.13, 0.33, 21.44], [-5.69, 3.87, 23.31], [-7.14, 0.39, 23.69], [-5.85, 2.93, 24.05], [-6.04, 1.97, 24.81], [-1.76, 1.88, 6.63], [-3.53, 3.27, 7.03], [-1.76, 0.7, 6.94], [-1.76, 4.78, 7.28], [-0.0, 3.13, 9.38], [-1.77, 4.62, 9.72], [-3.53, 1.98, 9.79], [-3.53, 0.82, 10.2], [-1.77, 4.31, 12.08], [-3.53, 0.54, 12.56], [-1.77, 3.17, 12.56], [-1.77, 2.04, 13.03], [-0.0, 0.22, 14.9], [-1.77, 1.72, 15.38], [-3.53, 4.36, 15.38], [-3.53, 3.22, 15.85], [-1.77, 1.4, 17.72], [-3.53, 2.91, 18.2], [-1.77, 0.27, 18.2], [-1.77, 4.41, 18.68], [-10.58, 2.62, 20.55], [-1.79, 4.13, 21.01], [-3.53, 1.47, 21.23], [-3.53, 0.35, 21.75], [-1.37, 3.87, 23.31], [-3.53, 5.14, 24.14], [-1.21, 2.93, 24.05], [-1.02, 1.97, 24.81], [-8.83, 1.88, 6.63], [-10.6, 3.27, 7.03], [-8.83, 0.7, 6.94], [-8.83, 4.78, 7.28], [-7.07, 3.13, 9.38], [-8.83, 4.62, 9.72], [-0.0, 1.98, 9.79], [-10.6, 0.82, 10.2], [-8.83, 4.31, 12.08], [0.0, 0.54, 12.56], [-8.83, 3.17, 12.56], [-8.83, 2.04, 13.03], [-7.07, 0.22, 14.9], [-8.83, 1.72, 15.38], [0.0, 4.36, 15.38], [-10.6, 3.22, 15.85], [-8.83, 1.4, 17.72], [0.0, 2.91, 18.2], [-8.83, 0.27, 18.2], [-8.83, 4.41, 18.68], [-7.08, 2.62, 20.55], [-8.83, 4.11, 20.9], [-10.54, 1.48, 20.99], [-10.53, 0.33, 21.45], [-8.83, 4.39, 24.66], [-10.53, 0.39, 23.69], [-8.83, 3.26, 24.06], [-8.83, 2.23, 23.45], [-6.18, 1.99, 37.72], [-6.18, 4.62, 38.17], [-6.18, 4.62, 35.36], [-6.18, 1.98, 35.14], [-6.17, 1.99, 32.48], [-6.17, 4.63, 32.48], [-6.17, 4.62, 29.78], [-6.18, 1.98, 29.72], [-6.15, 1.94, 26.89], [-6.19, 4.59, 26.99], [-0.88, 1.99, 37.72], [-0.88, 4.62, 38.17], [-0.88, 4.62, 35.36], [-0.88, 1.98, 35.14], [-0.87, 1.99, 32.48], [-0.87, 4.63, 32.48], [-0.88, 4.62, 29.78], [-0.88, 1.98, 29.73], [-0.91, 1.94, 26.89], [-0.88, 4.58, 26.99], [-8.83, 4.63, 37.72], [-8.83, 1.99, 38.17], [-8.83, 1.98, 35.36], [-8.83, 4.62, 35.14], [-8.82, 4.63, 32.48], [-8.82, 1.99, 32.48], [-8.82, 1.96, 29.79], [-8.83, 4.6, 29.7], [-8.83, 4.55, 26.82], [-8.83, 1.92, 27.0], [-3.53, 4.63, 37.72], [-3.53, 1.99, 38.17], [-3.53, 1.98, 35.36], [-3.53, 4.62, 35.14], [-3.52, 4.63, 32.48], [-3.52, 1.99, 32.48], [-3.53, 2.03, 29.78], [-3.53, 4.66, 29.79], [-3.53, 4.7, 27.08], [-3.53, 2.06, 27.04]], "relaxed_positions_A": [[-5.3, 1.88, 6.63], [-7.06, 3.27, 7.03], [-5.3, 0.7, 6.94], [-5.3, 4.78, 7.28], [-3.53, 3.13, 9.38], [-5.3, 4.62, 9.72], [-7.07, 1.98, 9.79], [-7.06, 0.82, 10.2], [-5.3, 4.31, 12.08], [-7.07, 0.54, 12.56], [-5.3, 3.17, 12.56], [-5.3, 2.04, 13.03], [-3.53, 0.22, 14.9], [-5.3, 1.72, 15.38], [-7.07, 4.36, 15.38], [-7.07, 3.22, 15.85], [-5.3, 1.4, 17.72], [-7.07, 2.91, 18.2], [-5.3, 0.27, 18.2], [-5.3, 4.41, 18.68], [-3.53, 2.6, 20.58], [-5.27, 4.1, 21.05], [-7.13, 1.45, 20.96], [-7.15, 0.31, 21.43], [-5.67, 3.88, 23.29], [-7.13, 0.38, 23.74], [-5.85, 2.92, 24.01], [-6.02, 1.97, 24.79], [-1.76, 1.88, 6.63], [-3.53, 3.27, 7.03], [-1.76, 0.7, 6.94], [-1.76, 4.78, 7.28], [-0.0, 3.13, 9.38], [-1.77, 4.62, 9.72], [-3.53, 1.98, 9.79], [-3.53, 0.82, 10.2], [-1.77, 4.31, 12.08], [-3.53, 0.54, 12.56], [-1.77, 3.17, 12.56], [-1.77, 2.04, 13.03], [0.0, 0.22, 14.9], [-1.77, 1.72, 15.38], [-3.53, 4.36, 15.38], [-3.53, 3.22, 15.85], [-1.77, 1.4, 17.72], [-3.53, 2.91, 18.2], [-1.77, 0.27, 18.2], [-1.77, 4.41, 18.68], [-10.58, 2.59, 20.52], [-1.79, 4.1, 21.05], [-3.53, 1.47, 21.08], [-3.53, 0.35, 21.59], [-1.39, 3.88, 23.29], [-3.53, 5.12, 24.19], [-1.22, 2.92, 24.01], [-1.04, 1.97, 24.79], [-8.83, 1.88, 6.63], [-10.6, 3.27, 7.03], [-8.83, 0.7, 6.94], [-8.83, 4.78, 7.28], [-7.07, 3.13, 9.38], [-8.83, 4.62, 9.72], [-0.0, 1.98, 9.79], [-10.6, 0.82, 10.2], [-8.83, 4.31, 12.08], [0.0, 0.54, 12.56], [-8.83, 3.17, 12.56], [-8.83, 2.04, 13.03], [-7.07, 0.22, 14.9], [-8.83, 1.72, 15.38], [0.0, 4.36, 15.38], [-10.6, 3.22, 15.85], [-8.83, 1.4, 17.72], [0.0, 2.91, 18.2], [-8.83, 0.27, 18.2], [-8.83, 4.41, 18.68], [-7.09, 2.59, 20.52], [-8.83, 4.05, 20.96], [-10.53, 1.45, 20.96], [-10.51, 0.31, 21.43], [-8.83, 4.38, 24.6], [-10.54, 0.38, 23.74], [-8.83, 3.27, 23.99], [-8.83, 2.23, 23.39], [-6.19, 1.97, 37.7], [-6.19, 4.6, 38.15], [-6.19, 4.6, 35.35], [-6.19, 1.96, 35.12], [-6.18, 1.98, 32.47], [-6.18, 4.61, 32.47], [-6.18, 4.61, 29.66], [-6.18, 1.97, 29.72], [-6.17, 1.97, 26.93], [-6.17, 4.6, 26.89], [-0.89, 1.97, 37.7], [-0.89, 4.6, 38.15], [-0.89, 4.6, 35.35], [-0.89, 1.96, 35.12], [-0.88, 1.98, 32.47], [-0.88, 4.61, 32.47], [-0.89, 4.61, 29.66], [-0.88, 1.97, 29.72], [-0.89, 1.97, 26.93], [-0.89, 4.6, 26.89], [-8.84, 4.61, 37.7], [-8.84, 1.97, 38.15], [-8.83, 1.96, 35.35], [-8.84, 4.6, 35.12], [-8.83, 4.61, 32.47], [-8.83, 1.98, 32.47], [-8.83, 1.95, 29.66], [-8.83, 4.59, 29.69], [-8.83, 4.53, 26.87], [-8.83, 1.9, 26.88], [-3.54, 4.61, 37.7], [-3.54, 1.97, 38.15], [-3.54, 1.96, 35.35], [-3.54, 4.6, 35.12], [-3.53, 4.61, 32.47], [-3.53, 1.98, 32.47], [-3.53, 1.99, 29.69], [-3.53, 4.62, 29.79], [-3.53, 4.68, 27.1], [-3.53, 2.03, 26.97]], "largest_force_eV_per_A": 0.087}, "notes_on_the_results": {"warnings": ["The joined cell has rearranged, moving an atom of N in CdCN₂ by 1.4 Å, and another search could end elsewhere."]}, "run_times": ["structure search with the learned potential PET-MAD and D3 (124 atoms): 341 s on 16 vCPUs (AMD EPYC).", "r²SCAN+rVV10 potentials and edges of a bulk crystal in our DFT code (4 atoms): 4 s on 16 vCPUs (AMD EPYC).", "HSE06 band edges of a bulk crystal in our DFT code (4 atoms): 6 s on 16 vCPUs (AMD EPYC).", "r²SCAN+rVV10 relaxation of a slab in our DFT code, 3 runs (40 to 124 atoms): 139 to 1,035 s each on 16 vCPUs (Intel Xeon).", "r²SCAN+rVV10 single point of a slab in our DFT code, 3 runs (40 to 124 atoms): 47 to 320 s each on 16 vCPUs (Intel Xeon)."]}